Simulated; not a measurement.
{"reaction": "Nb(CH3)3Cl2 + CH3OH → Nb(CH3O)(CH3)3Cl + HCl", "what": "Protolysis in the gas: the CH3O of CH3OH takes the place of Cl on Nb, and that leaves with its H.", "about": "One reaction of two uncharged molecules in the gas. The first is a precursor for atomic layer or chemical vapour deposition, a fragment of one or the product of its earlier exchanges, and the other a co-reactant, etchant, by-product or radical that it may meet. Such reactions run where doses overlap, and are only analogues of those on a surface. The reaction was listed by rule, so the same pair may react faster in another way, and its molecules may never have been made. Each is taken as a monomer, though some, such as BH3 and many of Al's, dimerise. Formulas show which atoms are joined, and no multiple bonds.", "method": {"program": "PySCF 2.15.1, in Gaussian basis sets with density fitting. Elements beyond Kr have scalar-relativistic core potentials, and lighter ones no relativity.", "search": "The learned potential OrbMol-v2 searched each molecule's shapes, conformers and spins. It sought the path from random guesses with the bonds half made, and by drawing the free molecules together, and followed each saddle down on both sides. Isomers of one complex are taken to interconvert freely.", "structures": "The lowest few forms of each molecule and the lowest path's saddles were relaxed in ωB97X-D3(BJ), in def2-TZVP with def2-SVP on C and H. So were that path's intermediates, and the reactants' complex and the deepest one where the potential binds them by over 34 kJ/mol, in one whole spin. That functional also gave the harmonic vibrations (by finite differences), the dipoles, the Mayer bond orders and the Hirshfeld charges, whose free atoms are spherical, spin-restricted Hartree–Fock ones.", "energies": "Single points on those structures in def2-TZVPD, with no counterpoise correction. ωB97M-V is the main method, and each molecule has the spin that is lowest in it. Open shells are unrestricted, and so is a singlet saddle, pair's complex or molecule with a partly filled d shell, where ωB97X-D3(BJ) finds that lower. Those states were tested for stability only in that functional, from which the others start. The d⁰ molecules of Cr, Ru and Os were tested too, unless a doubt says otherwise, but are taken as open shells only where all four functionals prefer that by 8 kJ/mol or more, since exact exchange favours it. Other singlet molecules are restricted and untested. r²SCAN has no exact exchange, and usually puts barriers too low. Spin–orbit coupling is left out, but for the levels of free O, OH and halogen atoms, which are from separate first-order PBE0 runs in our DFT code.", "CCSD(T)": "On restricted Hartree–Fock orbitals with a frozen core, in def2-TZVPP, plus MP2's change on going to def2-QZVPP. It isn't extrapolated to a complete basis. Transition metals' outer s and p shells, and the d shells of Ga to Br and In to I, are correlated in these valence bases with no counterpoise correction, which overbinds their saddles and complexes (by up to 26 kJ/mol, or 39%, in a few tests in MP2).", "thermal_terms": "Ideal gases at 1 bar, of rigid rotors with unscaled harmonic vibrations, each in one conformer. The entropy of modes under about 100 cm⁻¹ is damped by Grimme's formula. All the methods share these terms.", "rates": "Transition-state theory from the free reactants over each saddle, with Eckart's tunnelling. That is in series with their meeting, as hard spheres 5 Å across, and with the products' parting, by detailed balance with such a meeting (or for a single product, with its falling apart at kT/h). They're forward rates, in the limit of high pressure, with any complex in a steady state. An error of 10 kJ/mol changes one eightfold at 300 °C. The shared entropies' error can be tenfold too, and isn't in the spread."}, "known_errors": ["Against measurements on small molecules, ωB97M-V missed three of our five marks. Its reaction enthalpies are off by 7 kJ/mol on average (8%) in 27 cases with no transition metal, which passed, and by 20 (24%) in 14 with one, which missed. Its 16 rates of abstraction are off threefold on average, which passed. Its 12 other rates are off twentyfold, and their changes between like cases by 106%, which missed. The worst are its only two of transition metals: Ti(NMe2)4 with NH3 is ten million times too slow, for no known reason, and Fe(CO)4 with H2, which changes spin, 20,000 times too fast. Its 20 activation energies are off by 7 kJ/mol (42%), which missed. In that order CCSD(T), which lacks that Ti case, is off by 6%, 16%, elevenfold, eightfold and 21%. Four more cases have no calculated rate. Nearly all the rates are of silanes and germanes, and none is of Mo, W, Ru, Rh or Ir, nor of an exchange between centres, a silylation, an addition to an oxo or a transfer of O.", "In 47 random cases with a rate, most of them small, a separate search from other random starts gave one over ten times higher in 1 (2%), by 300,000 times, and over ten times lower in 2.", "DFT refines only the potential's lowest saddle for a stage, unless that fails. "], "molecules": {"Nb(CH3)3Cl2": {"spin": "singlet", "reacting_bonds": ["Nb–Cl 2.32 Å, order 1.15"], "charges_e": ["Nb +0.79"], "dipole_D": 0.05, "symmetry_number": 6}, "CH3OH": {"spin": "singlet", "reacting_bonds": ["H–O 0.96 Å, order 0.98"], "dipole_D": 1.78, "symmetry_number": 1}, "Nb(CH3O)(CH3)3Cl": {"spin": "singlet", "reacting_bonds": ["Nb–O 1.84 Å, order 1.04"], "charges_e": ["Nb +0.82"], "dipole_D": 4.54, "symmetry_number": 3}, "HCl": {"spin": "singlet", "reacting_bonds": ["H–Cl 1.28 Å, order 0.99"], "dipole_D": 1.26, "symmetry_number": 1}}, "reaction_enthalpy_at_298_K_kJ_mol": {"ωB97M-V": -13.8, "PW6B95-D3(BJ)": -10.9, "PBE0-D3(BJ)": -9.2, "r²SCAN-D4": -14.7, "CCSD(T)": -17.8, "range": "8.6 kJ/mol, 65% of their mean size", "signs": "agree"}, "of_which_zero_point_kJ_mol": -9.8, "reaction_entropy_at_298_K_J_mol_K": -7.1, "ωB97M-V_reaction_free_energy_at_1_bar_kJ_mol": {"100 °C": -10.9, "200 °C": -10.0, "300 °C": -9.1, "400 °C": -8.3}, "paths": [{"whole_spin": "singlet", "tries": 128, "path": "The lowest found. A lower one may exist.", "stages": [{"imaginary_mode_cm-1": "705i", "enthalpy_over_the_free_reactants_at_298_K_kJ_mol": {"ωB97M-V": 16.5, "PW6B95-D3(BJ)": 19.6, "PBE0-D3(BJ)": 14.1, "r²SCAN-D4": 5.0, "CCSD(T)": 15.9, "range": "14.6 kJ/mol, 103% of their mean size", "signs": "agree"}, "of_which_zero_point_kJ_mol": -5.7, "entropy_at_298_K_J_mol_K": -168.3, "parting": ["Nb–Cl 3.00 Å, order 0.40", "H–O 1.25 Å, order 0.34"], "forming": ["Nb–O 2.02 Å, order 0.65", "H–Cl 1.50 Å, order 0.60"], "charge_on_the_first_reactants_atoms_e": -0.06, "structure_Å": "Nb 0.00 0.00 0.00; C 1.98 -0.05 0.80; H 2.60 0.77 0.40; H 2.47 -1.01 0.58; H 1.87 0.05 1.90; C -1.49 1.02 1.16; H -1.97 1.81 0.55; H -2.27 0.32 1.52; H -1.01 1.48 2.04; C -0.83 -1.04 -1.65; H -0.94 -0.33 -2.48; H -0.23 -1.89 -1.99; H -1.82 -1.38 -1.31; Cl 1.86 0.42 -2.32; Cl -0.39 -1.83 1.37; C 0.43 3.21 -0.21; H -0.43 3.45 0.43; H 1.36 3.33 0.36; H 0.44 3.90 -1.08; O 0.32 1.88 -0.67; H 1.12 1.47 -1.55"}], "lowest_complexes_found": [{"what": "the reactants' complex", "enthalpy_over_the_free_reactants_at_298_K_kJ_mol": {"ωB97M-V": -31.8, "PW6B95-D3(BJ)": -23.9, "PBE0-D3(BJ)": -21.2, "r²SCAN-D4": -21.7, "range": "10.6 kJ/mol, 43% of their mean size", "signs": "agree"}, "entropy_at_298_K_J_mol_K": -172.8, "parting": ["Nb–Cl 2.41 Å, order 0.94", "H–O 0.97 Å, order 0.92"], "forming": ["Nb–O 2.32 Å, order 0.28", "H–Cl 2.36 Å, order 0.05"], "charge_on_the_first_reactants_atoms_e": -0.17}]}], "rates": {"°C": [100, 200, 300, 400], "log10_rate_constant_cm3_per_molecule_and_s": {"ωB97M-V": [-17.3, -16.7, -16.2, -15.8], "PW6B95-D3(BJ)": [-17.8, -17.0, -16.5, -16.0], "PBE0-D3(BJ)": [-17.0, -16.4, -15.9, -15.6], "r²SCAN-D4": [-15.7, -15.4, -15.1, -14.9], "CCSD(T)": [-17.2, -16.6, -16.1, -15.7], "range": [2.1, 1.6, 1.4, 1.1]}, "ωB97M-V_log10_chance_per_collision": [-8.0, -7.3, -6.9, -6.5], "ωB97M-V_limited_at_300_°C_by": "a saddle", "ωB97M-V_tunnelling_factor_at_the_highest_saddle": [1.4, 1.2, 1.2, 1.1]}, "run_times": ["search over shapes, conformers and spins, with the learned potential OrbMol-v2, 4 runs (2 to 19 atoms): 10 to 47 s each on 4 vCPUs (AMD EPYC, Intel Xeon).", "ωB97X-D3(BJ) relaxations and vibrations, and single points in four functionals, in PySCF, 2 runs (15 to 19 atoms): 662 to 1,504 s each on 8 vCPUs (AMD EPYC).", "ωB97X-D3(BJ) relaxations and vibrations, and single points in four functionals, in PySCF, 2 runs (2 to 6 atoms): 8 to 31 s each on 4 vCPUs (AMD EPYC).", "search for a reaction's path, with the learned potential OrbMol-v2, 2 runs (21 atoms): 395 to 555 s each on 16 vCPUs (AMD EPYC, Intel Xeon).", "ωB97X-D3(BJ) saddle search and vibrations, and single points in four functionals, in PySCF (21 atoms): 1,808 s on 8 vCPUs (AMD EPYC).", "ωB97X-D3(BJ) relaxation of a complex, its vibrations, and single points in four functionals, in PySCF (21 atoms): 1,633 s on 8 vCPUs (AMD EPYC).", "CCSD(T) in a triple-zeta basis, and MP2 in that and a quadruple-zeta one, in PySCF, 2 runs (19 to 21 atoms): 4,710 to 5,960 s each on 32 vCPUs (AMD EPYC, Intel Xeon).", "CCSD(T) in a triple-zeta basis, and MP2 in that and a quadruple-zeta one, in PySCF (15 atoms): 2,659 s on 16 vCPUs (Intel Xeon).", "CCSD(T) in a triple-zeta basis, and MP2 in that and a quadruple-zeta one, in PySCF, 2 runs (2 to 6 atoms): 4 to 21 s each on 4 vCPUs (AMD EPYC)."]}